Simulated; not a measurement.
{"formula": "Cs5V2S6", "space_group": "C2/c", "property": "magnetic ground state among collinear orders", "method": {"name": "r²SCAN+rVV10", "program": "dft", "known_error": "On insulators without a U in our tests, it told rightly whether a magnet has a net moment or is an antiferromagnet in 124 of 135, missed measured ordered moments by 0.4 μB on average, and gave an order to 9 of 22 that really have none. Its competing phases and elements may have used any of our builds. Put on one zero, their energies agreed within 0.13 meV per atom in nine of ten, but about one magnetic run in fifty ended in another state."}, "notes": ["The moments are spins alone, and a site's is that within a sphere whose radius is about 0.4 of its atom's shortest bond.", "Without a U, the gap in r²SCAN+rVV10 of a compound with moments on an open d shell can be several times too narrow."], "caution": "Some of these results are doubtful; see the notes after them.", "values": {"magnetic_order": "antiferromagnetic", "kind_of_order_is_decided_in_this_method": false, "net_moment_μB_per_formula_unit": 0.0, "site_moments_μB": {"V": [1.19, -1.19, 0.39, -0.39]}, "list_of_orders_from_another_structure_or_filling": [{"order": "another order (0.9 μB on only half of the V)", "energy_meV_per_magnetic_atom": -14.0}, {"order": "parallel spins (0.4 μB on V)", "energy_meV_per_magnetic_atom": 0}, {"order": "spins opposed in none of the V–V pairs at 2.74 Å, all at 7.36 Å and none at 7.83 Å (0.4 μB on V)", "energy_meV_per_magnetic_atom": 0.1}, {"order": "spins opposed in half of the V–V pairs at 2.74 Å, half at 7.36 Å and half at 7.83 Å", "energy_meV_per_magnetic_atom": 43}, {"order": "the ground state's order (spins opposed in all of the V–V pairs at 2.74 Å, all at 7.36 Å and none at 7.83 Å)", "energy_meV_per_magnetic_atom": 78}]}, "structure": {"cell": {"a": 13.096, "b": 8.241, "c": 17.796, "beta": 102.35}, "sites": [["Cs", "4e", 0, 0.0938, 0.25], ["Cs", "8f", 0.0653, 0.2451, 0.9975], ["Cs", "8f", 0.1617, 0.4366, 0.7179], ["V", "8f", 0.23, 0.3457, 0.4327], ["S", "8f", 0.0733, 0.4246, 0.3735], ["S", "8f", 0.1515, 0.0673, 0.6301], ["S", "8f", 0.2308, 0.07, 0.443]], "relaxed_in": "r²SCAN+rVV10", "starting_structure": "a guess, made by putting other elements into another crystal's structure, and relaxing or resizing it with learned potentials"}, "ground_state": {"method": "r²SCAN+rVV10", "program": "dft", "energy_above_hull_meV_per_atom": 1}, "notes_on_the_results": {"notes": ["By their coarse meshes of k-points, the list's energies can be several meV off.", "The runs in the list of orders had another structure, spin state or filling of the orbitals than the ground state, so their energies don't measure the coupling of its spins.", "The magnetic order is undecided, since the lowest states are too close to rank with confidence. One of them has a net moment of 1.0 μB per formula unit, and the values are for another. Spins are parallel out to 8.24 Å, and opposed in all of the V–V pairs at 9.25 Å and in all at 9.98 Å. That leaves out the V atoms with smaller moments. The spins form alternating (001) layers, 8.7 Å apart.", "No state is clearly lower than this one, of those found from 15 collinear starts. The list's distances and energies, per magnetic atom, are from rougher runs with fewer k-points, on the structure to which parallel spins first relaxed. With the two compared states relaxed and with the full k-points, this state lies 0.3 meV per magnetic atom below the state whose large V spins are parallel. The order that is lowest in the list has no final run to set against this one, so the pattern of the opposed spins is in doubt. The list leaves out further states, from +79 up. In the list, the states at +43 and +78 are metals. The atoms that count as magnetic here are half of the V.", "Parallel spins gain 59 meV per magnetic atom when they are relaxed from the opposed order's symmetrised structure and larger moments. That shifts atoms by up to 0.08 Å, and the gain includes any tilts or other moves that come with it. The comparison of the orders is with that state.", "In its magnetic order, a distortion shifts atoms by up to 0.06 Å, which is averaged out in the structure that is given. Before that averaging, half of V has 4 S at 2.22 to 2.30 Å and half has 4 S at 2.17 to 2.26 Å."]}}